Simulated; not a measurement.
{"series": "Core-level shifts of P in orthorhombic Si₂N₂O", "what_changes": "its site, its partner and the charge", "about": "These values are gathered from the members' own records, and the series may have further members that aren't given here. A pair of members is compared in the methods that have both. The methods disagree on it if two put it in opposite orders, each by more than any stated margin, and it's otherwise too close to tell if one is within that margin. Signs are counted likewise. A percentage is null where the mean size is within the margin. Agreement between methods doesn't show that they're right.", "quantities": [{"quantity": "its P 2p shift, against the line of P_Si(+1) in the same crystal, in eV", "methods_and_checks": ["Each is a ΔSCF shift in VASP, with a whole core hole, on r²SCAN's structure in a cell of 160 sites, and is positive for a higher binding energy. A small v is a vacancy. This method missed its lab check: r²SCAN's shifts of hosts' atoms were a mean 56% off those measured for the same bonds at surfaces, at interfaces and in films, mostly too large at charged defects and too small at neutral ones, and its shifts of guests were 89% off. That of Si–H in silicon had the wrong sign, and no metal's line was checked. In our tests on a few gas molecules, the frozen core of this PAW file for P made P 2p shifts about 8% larger than all-electron ΔSCF's in PySCF."], "members": [{"member": "Al_Si–P_Si(0)", "note": "The P has 1 O at 1.52 Å and 3 N at 1.65 Å.", "r²SCAN": -0.91, "HSE06": -0.92, "PBEsol": -0.88}, {"member": "B_Si–P_Si(0)", "note": "The P has 1 O at 1.48 Å and 3 N at 1.68 Å.", "r²SCAN": -1.9, "HSE06": -1.93, "PBEsol": -1.84}, {"member": "C_N–P_Si(0)", "note": "The P has 1 O at 1.60 Å, 1 C at 1.65 Å and 2 N at 1.67 to 1.68 Å.", "r²SCAN": -1.9, "HSE06": -1.9, "PBEsol": -1.81}, {"member": "F_O–P_Si(-2)", "note": "The P has 2 N at 1.78 to 1.81 Å and 1 Si at 2.25 Å.", "r²SCAN": -7.36, "HSE06": -7.42, "PBEsol": -6.9}, {"member": "F_O–P_Si(0)", "note": "The P has 3 N at 1.73 to 1.76 Å.", "r²SCAN": -3.59, "HSE06": -3.6, "PBEsol": -3.32}, {"member": "P_Si(-1)", "note": "The P has 1 O at 1.61 Å and 2 N at 1.76 to 1.78 Å.", "r²SCAN": -3.89, "HSE06": -3.9, "PBEsol": -3.66}, {"member": "P_Si–H_i(-2)", "note": "The P has 2 N at 1.78 to 1.82 Å and 1 Si at 2.28 Å.", "r²SCAN": -7.31, "HSE06": -7.37, "PBEsol": -6.85}, {"member": "P_Si–H_i(0)", "note": "The P has 1 H at 1.42 Å, 1 O at 1.61 Å and 3 N at 1.69 to 1.89 Å.", "r²SCAN": -1.81, "HSE06": -1.82, "PBEsol": -1.76}, {"member": "P_Si–P_Si(-2), its first P", "note": "The P has 1 O at 1.70 Å and 1 N at 1.83 Å.", "r²SCAN": -7.49, "HSE06": -7.56, "PBEsol": -6.99}, {"member": "P_Si–P_Si(-2), its second P", "note": "The P has 3 N at 1.53 to 1.70 Å and 1 O at 1.60 Å.", "r²SCAN": -2.92, "HSE06": -2.95, "PBEsol": -2.83}, {"member": "P_Si–P_Si(0), its first P", "note": "The P has 1 O at 1.61 Å and 2 N at 1.76 to 1.78 Å.", "r²SCAN": -3.31, "HSE06": -3.31, "PBEsol": -3.09}, {"member": "P_Si–P_Si(0), its second P", "note": "The P has 3 N at 1.53 to 1.68 Å and 1 O at 1.58 Å.", "r²SCAN": -1.82, "HSE06": -1.85, "PBEsol": -1.75}], "agreement": {"margin": 0.1, "all methods": {"on_each_member's_sign": {"agree": 12, "disagree": 0}, "on_each_pair's_order": {"agree": 58, "disagree": 0, "too_close_to_tell": 8}}, "HSE06 against r²SCAN": {"on_each_member's_sign": {"agree": 12, "disagree": 0}, "on_each_pair's_order": {"agree": 59, "disagree": 0, "too_close_to_tell": 7}, "mean_difference": -0.0267, "mean_absolute_difference_as_percent_of_the_mean_size": 0.7, "mean_absolute_difference_in_changes_between_members_as_percent_of_their_mean_size": 1.0}, "PBEsol against r²SCAN": {"on_each_member's_sign": {"agree": 12, "disagree": 0}, "on_each_pair's_order": {"agree": 58, "disagree": 0, "too_close_to_tell": 8}, "mean_difference": 0.211, "mean_absolute_difference_as_percent_of_the_mean_size": 5.7, "mean_absolute_difference_in_changes_between_members_as_percent_of_their_mean_size": 7.5}}}]}